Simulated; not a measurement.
{"formula": "CsCuCmS3", "space_group": "Cmcm", "property": "band gap", "method": {"name": "HSE06, without phonons or spin–orbit coupling", "program": "dft"}, "notes": ["HSE06 exaggerates a metal's splitting of the spins, and can make a half-metal of one that really has no such gap, or no moments.", "The calculation keeps the crystal's symmetry, so it could miss a gap that needs orbitals or charges to order, or atoms to pair.", "The remaining notes are on the crystal's structure and ground state.", "Nearly all the compounds of Cm from which the hull is built are copies of like elements' compounds, so a missing competing phase is likelier than usual."], "caution": "Some of these results are doubtful; see the notes after them.", "values": {"band_gap_eV": 0.0, "gap_of_one_spin_eV": 3.96}, "structure": {"cell": {"a": 3.985, "b": 14.953, "c": 10.584}, "sites": [["Cs", "4c", 0, 0.2641, 0.25], ["Cu", "4c", 0, 0.5432, 0.25], ["Cm", "4a", 0, 0, 0], ["S", "4c", 0, 0.9575, 0.25], ["S", "8f", 0, 0.3812, 0.5623]], "relaxed_in": "r²SCAN+rVV10", "starting_structure": "a guess, made by putting other elements into another crystal's structure, with its cell estimated from like compounds, by learned potentials and a fit to DFT's volumes"}, "ground_state": {"method": "r²SCAN+rVV10", "program": "dft", "energy_above_hull_meV_per_atom": 27, "band_gap_eV": 0.0, "band_gap_with_spin_orbit_eV": 0.0, "magnetic_order": "ferrimagnetic", "kind_of_order_is_decided_in_this_method": false}, "notes_on_the_results": {"notes": ["The bands touch, cross or nearly do, so any gap is under 0.05 eV.", "The band edges aren't followed once the gap has closed, so how far the bands overlap or have crossed is unknown.", "It is a half-metal in HSE06: the minority spin has a gap of 3.96 eV, with the Fermi level about 0.9 eV above the gap's lower edge.", "In r²SCAN+rVV10 it is a half-metal too.", "The remaining notes are on the crystal's structure and ground state.", "The magnetic order is undecided, since the lowest states are too close to rank with confidence.", "r²SCAN+rVV10 can choose the wrong magnetic order in a metal."], "on_the_method": {"known_error": "In our tests HSE06 and r²SCAN disagreed on which magnets are half-metals, as on Co₂MnSi and Co₂FeSi, and we have no test of one spin's gap against measurement."}}, "run_times": {"this_property": ["HSE06 single point with band energies (12 atoms, 81 k-points, bands at 9 k-points, spin-polarised): 28 min on 16 vCPUs (Intel Xeon).", "HSE06 single point with band energies (12 atoms, 81 k-points, bands at 9 k-points, spin-polarised): 8.4 min on 32 vCPUs (Intel Xeon).", "PBEsol+U single point, 3 runs (12 atoms, 10 k-points, spin-polarised): 18 to 24 s each on 4 vCPUs (Intel Xeon), summing to 64 s.", "PBEsol+U search for the lowest filling of the orbitals (12 atoms, 10 k-points, spin-polarised, light settings): 14 s on 4 vCPUs (Intel Xeon).", "Together these used 12 vCPU-hours."]}}